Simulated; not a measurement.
{"formula": "Fr3Te2Se2", "space_group": "P-1", "property": "Bader charges", "method": {"name": "r²SCAN+rVV10, with Bader's analysis of the density", "program": "our DFT code", "known_error": "In our tests on over 100 crystals, our DFT code's and VASP's mean charges of an element differed by 0.01 e in the median, and by about 0.3 e at most, in perchlorates, where our DFT code's match a calculation with all the electrons."}, "notes": ["A Bader charge is not an oxidation state: in a salt it's usually smaller, and in an alloy it also counts how the atoms share the space.", "Our own script averages the atoms' charges, and gives any maximum of the density on a bond between two like atoms of a non-metal or metalloid to those atoms.", "Electrons between the atoms, as in an electride, count as an atom's unless the density has a maximum there.", "The values leave out spin–orbit coupling.", "The remaining notes are on the crystal's structure and ground state.", "Nearly all the compounds of Fr from which the hull is built are copies of like elements' compounds, so a missing competing phase is likelier than usual."], "structure": {"cell": {"a": 5.368, "b": 6.348, "c": 9.499, "alpha": 95.02, "beta": 90.1, "gamma": 76.4}, "sites": [["Fr", "1a", 0, 0, 0], ["Fr", "2i", 0.1846, 0.4573, 0.3039], ["Te", "2i", 0.2499, 0.9823, 0.5592], ["Se", "2i", 0.3836, 0.3949, 0.9301]], "relaxed_in": "r²SCAN+rVV10", "starting_structure": "a guess, made by putting other elements into another crystal's structure, with its cell estimated from like compounds, by learned potentials and a fit to DFT's volumes"}, "values": {"mean_charges_e": {"Fr": 0.78, "Te": -0.5, "Se": -0.67}, "mean_basin_volumes_Å3": {"Fr": 44.6, "Te": 49.4, "Se": 40.3}}, "ground_state": {"method": "r²SCAN+rVV10", "program": "our DFT code", "energy_above_hull_meV_per_atom": 62, "magnetic_order": "none"}, "run_times": {"this_property": ["Our DFT code, r²SCAN+rVV10 single point with Bader charges (7 atoms, 320 k-points): 87 s on 16 vCPUs (Intel Xeon)."]}}